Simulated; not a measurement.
{"series": "Local modes of Y_La–O_i in hexagonal La₂O₃, by charge", "what_changes": "the charge", "about": "These values are gathered from the members' own records, and the series may have further members that aren't given here. A pair of members is compared in the methods that have both. The methods disagree on it if two put it in opposite orders, each by more than any stated margin, and it's otherwise too close to tell if one is within that margin. Signs are counted likewise. A percentage is null where the mean size is within the margin. Agreement between methods doesn't show that they're right.", "quantities": [{"quantity": "the harmonic wavenumber of the highest local vibrational mode of the defect's light atoms and their neighbours, in cm⁻¹", "methods_and_checks": ["Plane-wave PAW DFT in VASP, by finite displacements, in cells of 64 to 224 sites. Each method relaxes the defect itself, on one fixed lattice. A mode counts as local only outside the host's phonon bands, so a defect with none may still vibrate faster than one whose mode lies in a gap between them. Another method's value is for the mode that is highest in r²SCAN, though it may not be that method's own highest. It's r²SCAN's value times their ratio, which may be from a smaller cell or fewer k-points. A small v is a vacancy. For modes of heavier atoms, r²SCAN passed a check against 45 measured lines in semiconductors, with none in an oxide. It found no mode for one. Its harmonic values of the rest were 2.0% off on average and 9% at worst, and its changes between defects in one host were 8% off, with the right sign in 269 of the 270 that were over 3%. HSE06 was about 2% off, and PBEsol and RPBE 3 to 4% too low."], "members": [{"member": "-2", "note": "In r²SCAN it lies 6% above the host's phonon bands. It's mostly a motion of the atoms about the light ones. Its form may be metastable in r²SCAN.", "r²SCAN": 585.0, "HSE06": 594.0, "PBEsol": 571.0, "RPBE": 578.0}, {"member": "0", "note": "In r²SCAN it lies 68% above the host's phonon bands. The light atom with the largest share is O (50%), which is nearest to O at 1.46 Å and Y at 2.32 Å.", "r²SCAN": 928.0, "HSE06": 1017.0, "PBEsol": 898.0, "RPBE": 880.0}, {"member": "+2", "note": "In r²SCAN it lies 67% above the host's phonon bands. The light atom with the largest share is O (31%), which is nearest to O at 1.47 Å and La at 2.51 Å. Its form may be metastable in r²SCAN.", "r²SCAN": 919.0, "PBEsol": 905.0}], "agreement": {"margin": 10.0, "all methods": {"on_each_member's_sign": {"agree": 3, "disagree": 0}, "on_each_pair's_order": {"agree": 2, "disagree": 0, "too_close_to_tell": 1}}, "PBEsol against r²SCAN": {"on_each_member's_sign": {"agree": 3, "disagree": 0}, "on_each_pair's_order": {"agree": 2, "disagree": 0, "too_close_to_tell": 1}, "mean_difference": -19.3, "mean_absolute_difference_as_percent_of_the_mean_size": 2.4, "mean_absolute_difference_in_changes_between_members_as_percent_of_their_mean_size": 4.7}, "HSE06 against r²SCAN": {"on_each_member's_sign": {"agree": 2, "disagree": 0}, "on_each_pair's_order": {"agree": 1, "disagree": 0}, "mean_difference": 49.0, "mean_absolute_difference_as_percent_of_the_mean_size": 6.5, "mean_absolute_difference_in_changes_between_members_as_percent_of_their_mean_size": 23.3}, "RPBE against r²SCAN": {"on_each_member's_sign": {"agree": 2, "disagree": 0}, "on_each_pair's_order": {"agree": 1, "disagree": 0}, "mean_difference": -27.5, "mean_absolute_difference_as_percent_of_the_mean_size": 3.6, "mean_absolute_difference_in_changes_between_members_as_percent_of_their_mean_size": 12.0}}}]}